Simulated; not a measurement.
{"material": "I4/mmm Ca₄Bi₂O(001) on P2/c YTaO₄(11-1)", "family": "junctions of semiconductors and insulators", "design": {"substrate": "YTaO4", "film": "Ca4Bi2O", "fit": 1}, "method": "One abrupt interface between two stoichiometric slabs in vacuum, at 0 K, with the film strained to the substrate. Indices are on the axes of each space group's standard setting. Each crystal was relaxed beforehand in r²SCAN+rVV10 in VASP. The learned potential PET-MAD ranked its faces and endings, and with D3 chose the arrangement, and but for magnetic metals and some other magnets set the film's thinning and inner displacements and each slab's far face, which DFT holds as they are. r²SCAN+rVV10 in our DFT code (PAW, 480 eV, dipole correction) relaxed up to 6 Å on each side of the interface, and the same atoms of each slab alone, for up to three pairs of endings. The values are those of the pair with the highest work of separation less the cost of its two cuts, which is the potential's less what the bare slabs gain in DFT. Band edges are those of the unstrained bulk crystals in HSE06, plus any spin–orbit shift from r²SCAN in VASP, lined up by the atoms' potentials in each slab's middle, and followed to the interface along any field there.", "check_against_measurements": {"summary": "The valence offsets were compared with published measurements on 103 pairs, whatever face was measured, and the conduction offsets on 40, many of them derived from measured gaps. They were 0.91 and 0.93 eV off (root mean square). Half of the valence offsets were within 0.38 eV, but 19 missed by over 1 eV, and the worst by 3.9 eV. Sorted afterwards, those with a face that is said to be made neutral by a partly filled plane, or with a warning of a field, did no better than predicting no change, and those with a gap of over 6 eV were about 1.2 eV off. The work and the dipole are unchecked. About a fifth of the library was added after this comparison: most of its magnets, ordered alloys and semimetals, every crystal of over 24 atoms, and those with Pr, Nd or a noble gas.", "properties": {"valence offset": {"bar": "missed, with a mean error in a change of 0.92 eV, against a bar of 0.35 and 1.76 for predicting no change", "least_change_taken_as_resolved": "0.95 eV"}, "conduction offset": {"bar": "missed, with a mean error in a change of 0.70 eV, against a bar of 0.35 and 1.42 for predicting no change", "least_change_taken_as_resolved": "0.95 eV"}}}, "known_limit": "Our DFT code often warns that a k-mesh, which is shifted off Γ, lacks the crystal's symmetry. For 107 bulk crystals with that warning, the HSE06 gaps were within 0.1 eV of VASP's. Its effect on the slabs is untested.", "warnings": ["Nothing tests how far the two crystals would react in time, or whether this interface could be grown. Other faces, endings or oxygen contents can give very different values."], "substrate": {"formula": "YTaO4", "space_group": "P2/c", "lattice_lengths_A": [5.108, 5.432, 5.293], "face": "(11-1)", "cells_in_the_ending": 1, "outer_planes_before_relaxing": "O₃, Y₂TaO at 1.0 Å, TaO at 1.3 Å, O₃ at 2.0 Å", "on_the_relaxed_bare_face": "each element's outermost atom lies at a depth of 0.0 Å for O, 1.1 Å for Ta and 1.1 Å for Y", "hse06_gap_eV": 5.63, "r2scan_rvv10_gap_without_spin_orbit_coupling_eV": 4.56, "spin_orbit_coupling_included": true, "bare_ionisation_energy_eV": 8.23, "bare_electron_affinity_eV": 2.6}, "film": {"formula": "Ca4Bi2O", "space_group": "I4/mmm", "lattice_lengths_A": [4.722, 4.722, 16.466], "face": "(001)", "cells_in_the_ending": 1, "outer_planes_before_relaxing": "Ca, Bi at 0.4 Å, Ca₂O at 2.7 Å", "on_the_relaxed_bare_face": "each element's outermost atom lies at a depth of 0.0 Å for Ca, 0.2 Å for Bi and 2.4 Å for O", "note": "The lattice lengths are the unstrained crystal's, and the bare levels the strained film's.", "hse06_gap_eV": 0.92, "r2scan_rvv10_gap_without_spin_orbit_coupling_eV": 1.15, "spin_orbit_coupling_included": true, "bare_ionisation_energy_eV": 3.64, "bare_electron_affinity_eV": 2.71}, "fit": "4 cells of Ca₄Bi₂O(001) on 2 of YTaO₄(11-1), with [1-10] along [101], in 92.4 Å² and 228 atoms; the film is strained by +4.0% and −0.3% in the plane and −0.7% along its normal", "values": {"valence_offset_eV": 4.78, "conduction_offset_eV": 0.07, "work_of_separation_J_per_m2": 0.72, "shortest_distance_across_A": 2.29, "interface_dipole_eV": 0.18, "alignment": "between types I and II, as the two conduction edges are nearly level"}, "standard_errors": {}, "definitions": {"valence_offset_eV": "The film's valence edge less the substrate's.", "conduction_offset_eV": "The film's conduction edge less the substrate's.", "work_of_separation_J_per_m2": "The energy to part the interface into two relaxed slabs, with the film still strained.", "shortest_distance_across_A": "The shortest distance between an atom of the substrate and one of the film.", "interface_dipole_eV": "How far joining raises the film's levels against the substrate's, from where a common vacuum level puts them."}, "search": ["the learned potential PET-MAD, with D3's dispersion, relaxed 32 placings, and has a work of separation of 0.83 J/m² for this one", "YTaO₄ ends, before relaxing and in one cell of its face, in O₃, Y₂TaO at 1.0 Å, TaO at 1.3 Å, O₃ at 2.0 Å", "Ca₄Bi₂O ends, before relaxing and in one cell of its face, in Ca, Bi at 0.4 Å, Ca₂O at 2.7 Å"], "other_endings": [], "bonding": "shortest distance across 2.29 Å (Ca–O, the film's atom first); contacts within 1.17 times their covalent radii and 0.7 Å of both atoms' shortest: Ca–O 5.4 per nm² at 2.29–2.54 Å, Bi–Ta 1.1 per nm² at 3.17 Å, Bi–Y 3.2 per nm² at 3.43–3.92 Å", "structure": {"cell_A": [[6.925, 0.0, 0.0], [-0.277, 13.349, 0.0], [0.0, 0.0, 56.0]], "symbols": "O O O O Ta Y Y Ta O O O O O O O O Ta Y Y Ta O O O O O O O O Ta Y Y Ta O O O O O O O O Ta Y Y Ta O O O O O O O O Ta Y Y Ta O O O O O O O O Ta Y Y Ta O O O O O O O O Ta Y Y Ta O O O O O O O O Ta Y Y Ta O O O O O O O O Ta Y Y Ta O O O O O O O O Ta Y Y Ta O O O O O O O O Ta Y Y Ta O O O O O O O O Ta Y Y Ta O O O O Ca Bi Ca Ca O Bi Ca Ca Bi Ca Ca O Bi Ca Ca Bi Ca Ca O Bi Ca Ca Bi Ca Ca O Bi Ca Ca Bi Ca Ca O Bi Ca Ca Bi Ca Ca O Bi Ca Ca Bi Ca Ca O Bi Ca Ca Bi Ca Ca O Bi Ca Ca Bi Ca Ca O Bi Ca Ca Bi Ca Ca O Bi Ca Ca Bi Ca Ca O Bi Ca Ca Bi Ca Ca O Bi Ca", "substrate_atoms": 144, "positions_from_the_learned_potential_A": [[0.92, 4.75, 7.21], [4.75, 5.14, 7.62], [6.84, 0.86, 7.51], [2.74, 1.31, 7.94], [6.52, 4.1, 8.33], [4.83, 0.47, 8.35], [3.0, 3.63, 8.41], [1.3, 0.18, 8.46], [5.1, 2.73, 8.33], [0.91, 3.15, 9.29], [6.47, 5.69, 9.38], [2.85, 5.72, 9.43], [1.21, 0.61, 10.43], [4.78, 0.8, 10.6], [3.31, 3.15, 10.63], [6.01, 3.63, 11.28], [2.84, 6.23, 11.33], [1.19, 2.7, 11.47], [6.3, 5.94, 11.61], [4.66, 2.43, 11.7], [1.48, 5.03, 11.77], [4.21, 5.48, 12.37], [6.34, 1.23, 12.43], [2.94, 1.34, 12.6], [4.54, 2.9, 13.62], [1.14, 3.02, 13.78], [6.59, 5.44, 13.85], [2.41, 5.88, 14.47], [2.84, 1.82, 14.51], [4.5, 4.99, 14.64], [6.3, 1.51, 14.74], [1.04, 4.67, 14.86], [1.47, 0.62, 14.91], [4.21, 1.06, 15.53], [2.74, 3.48, 15.59], [6.27, 3.6, 15.75], [0.94, 5.16, 16.78], [4.46, 5.27, 16.94], [6.59, 1.02, 17.0], [2.41, 1.46, 17.62], [6.16, 4.08, 17.67], [4.5, 0.57, 17.79], [2.7, 3.76, 17.89], [1.04, 0.25, 18.02], [4.79, 2.87, 18.06], [0.61, 3.31, 18.68], [6.06, 5.74, 18.75], [2.66, 5.85, 18.91], [0.94, 0.74, 19.93], [4.44, 0.81, 20.14], [2.99, 3.31, 20.16], [5.73, 3.73, 20.75], [2.56, 6.32, 20.8], [0.89, 2.84, 20.94], [6.07, 6.04, 21.06], [4.37, 2.54, 21.14], [1.21, 5.12, 21.24], [3.96, 5.6, 21.84], [6.09, 1.32, 21.9], [2.53, 1.51, 22.05], [4.3, 3.0, 23.01], [0.7, 3.13, 23.33], [6.44, 5.6, 23.35], [2.08, 6.02, 24.25], [2.5, 1.93, 23.96], [4.22, 5.11, 24.0], [5.9, 1.68, 24.21], [0.69, 4.68, 24.49], [1.11, 0.88, 24.85], [3.87, 1.06, 24.75], [2.59, 3.61, 24.89], [5.82, 3.95, 25.24], [4.24, 11.43, 7.21], [1.15, 11.81, 7.62], [3.24, 7.53, 7.51], [6.06, 7.99, 7.94], [2.91, 10.78, 8.33], [1.23, 7.15, 8.35], [6.32, 10.3, 8.41], [4.62, 6.85, 8.46], [1.5, 9.41, 8.33], [4.23, 9.83, 9.29], [2.87, 12.36, 9.38], [6.18, 12.39, 9.43], [4.53, 7.28, 10.43], [1.18, 7.47, 10.6], [6.63, 9.83, 10.63], [2.41, 10.31, 11.28], [6.16, 12.91, 11.33], [4.52, 9.38, 11.47], [2.7, 12.62, 11.61], [1.06, 9.1, 11.7], [4.8, 11.71, 11.77], [0.61, 12.15, 12.37], [2.74, 7.9, 12.43], [6.27, 8.02, 12.6], [0.94, 9.58, 13.62], [4.46, 9.69, 13.78], [2.99, 12.11, 13.85], [5.73, 12.56, 14.47], [6.16, 8.5, 14.51], [0.9, 11.66, 14.64], [2.7, 8.18, 14.74], [4.36, 11.35, 14.86], [4.79, 7.29, 14.91], [0.61, 7.73, 15.53], [6.06, 10.16, 15.59], [2.66, 10.27, 15.75], [4.26, 11.83, 16.78], [0.86, 11.95, 16.94], [2.99, 7.69, 17.0], [5.73, 8.14, 17.62], [2.56, 10.75, 17.67], [0.9, 7.24, 17.79], [6.03, 10.44, 17.89], [4.36, 6.93, 18.02], [1.19, 9.54, 18.06], [3.93, 9.99, 18.68], [2.46, 12.41, 18.75], [5.99, 12.52, 18.91], [4.26, 7.41, 19.93], [0.9, 7.55, 20.1], [6.35, 9.99, 20.21], [2.18, 10.41, 20.79], [5.9, 13.02, 20.84], [4.25, 9.45, 20.85], [2.36, 12.74, 21.0], [0.81, 9.21, 21.2], [4.52, 11.84, 21.51], [0.29, 12.26, 21.89], [2.46, 7.95, 21.93], [6.14, 8.12, 22.11], [0.83, 9.7, 23.16], [4.21, 9.66, 23.04], [2.58, 12.35, 23.2], [5.53, 12.71, 24.09], [6.01, 8.6, 24.02], [0.67, 11.78, 24.23], [2.54, 8.28, 24.16], [4.14, 11.45, 23.74], [4.59, 7.4, 24.35], [0.46, 7.99, 25.14], [5.78, 10.31, 24.87], [3.11, 10.77, 25.16], [1.18, 0.98, 48.79], [4.64, 0.98, 48.66], [2.87, 2.65, 46.3], [2.66, 12.66, 46.31], [1.17, 0.98, 46.37], [4.64, 0.98, 44.01], [1.17, 0.98, 43.66], [4.64, 0.98, 40.78], [1.18, 0.98, 40.43], [2.67, 12.66, 38.13], [2.87, 2.65, 38.13], [4.64, 0.98, 38.13], [1.17, 0.98, 35.84], [4.64, 0.98, 35.48], [1.18, 0.98, 32.61], [4.64, 0.98, 32.25], [2.93, 2.63, 29.98], [2.71, 12.63, 29.97], [1.23, 1.0, 30.08], [4.77, 0.92, 27.77], [1.3, 0.96, 27.25], [1.04, 7.65, 48.79], [4.5, 7.65, 48.66], [2.73, 9.32, 46.3], [2.8, 5.98, 46.31], [1.04, 7.65, 46.37], [4.5, 7.65, 44.01], [1.04, 7.65, 43.66], [4.5, 7.65, 40.78], [1.04, 7.65, 40.43], [2.8, 5.98, 38.13], [2.73, 9.32, 38.13], [4.5, 7.65, 38.13], [1.03, 7.65, 35.84], [4.5, 7.65, 35.48], [1.04, 7.65, 32.61], [4.5, 7.65, 32.25], [2.71, 9.35, 29.95], [2.79, 5.99, 29.94], [0.97, 7.67, 30.0], [4.34, 7.6, 27.63], [0.81, 7.7, 27.39], [4.57, 4.31, 48.79], [1.1, 4.32, 48.66], [6.26, 5.98, 46.3], [6.33, 2.65, 46.31], [4.57, 4.32, 46.37], [1.1, 4.32, 44.01], [4.57, 4.32, 43.66], [1.11, 4.31, 40.78], [4.57, 4.32, 40.43], [6.34, 2.65, 38.13], [6.26, 5.98, 38.13], [1.11, 4.32, 38.13], [4.57, 4.32, 35.84], [1.1, 4.32, 35.48], [4.57, 4.31, 32.61], [1.11, 4.32, 32.25], [6.21, 5.99, 29.99], [6.4, 2.63, 30.02], [4.59, 4.3, 30.05], [1.13, 4.39, 27.65], [4.79, 4.11, 27.31], [4.43, 10.99, 48.79], [0.96, 10.99, 48.66], [6.13, 12.66, 46.3], [6.2, 9.32, 46.31], [4.43, 10.99, 46.37], [0.97, 10.99, 44.01], [4.43, 10.99, 43.66], [0.97, 10.99, 40.78], [4.43, 10.99, 40.43], [6.2, 9.32, 38.13], [6.13, 12.66, 38.13], [0.97, 10.99, 38.13], [4.43, 10.99, 35.84], [0.97, 10.99, 35.48], [4.43, 10.99, 32.61], [0.97, 10.99, 32.25], [6.15, 12.64, 29.99], [6.13, 9.35, 30.01], [4.42, 10.98, 30.24], [0.92, 11.05, 27.68], [4.56, 10.8, 26.94]], "relaxed_positions_A": [[0.92, 4.75, 7.21], [4.75, 5.14, 7.62], [6.84, 0.86, 7.51], [2.74, 1.31, 7.94], [6.52, 4.1, 8.33], [4.83, 0.47, 8.35], [3.0, 3.63, 8.41], [1.3, 0.18, 8.46], [5.1, 2.73, 8.33], [0.91, 3.15, 9.29], [6.47, 5.69, 9.38], [2.85, 5.72, 9.43], [1.21, 0.61, 10.43], [4.78, 0.8, 10.6], [3.31, 3.15, 10.63], [6.01, 3.63, 11.28], [2.84, 6.23, 11.33], [1.19, 2.7, 11.47], [6.3, 5.94, 11.61], [4.66, 2.43, 11.7], [1.48, 5.03, 11.77], [4.21, 5.48, 12.37], [6.34, 1.23, 12.43], [2.94, 1.34, 12.6], [4.54, 2.9, 13.62], [1.14, 3.02, 13.78], [6.59, 5.44, 13.85], [2.41, 5.88, 14.47], [2.84, 1.82, 14.51], [4.5, 4.99, 14.64], [6.3, 1.51, 14.74], [1.04, 4.67, 14.86], [1.47, 0.62, 14.91], [4.21, 1.06, 15.53], [2.74, 3.48, 15.59], [6.27, 3.6, 15.75], [0.94, 5.16, 16.78], [4.46, 5.27, 16.94], [6.59, 1.02, 17.0], [2.41, 1.46, 17.62], [6.16, 4.08, 17.67], [4.5, 0.57, 17.79], [2.7, 3.76, 17.89], [1.04, 0.25, 18.02], [4.79, 2.87, 18.06], [0.61, 3.31, 18.68], [6.06, 5.74, 18.75], [2.66, 5.85, 18.91], [0.94, 0.74, 19.93], [4.43, 0.82, 20.12], [2.99, 3.3, 20.15], [5.73, 3.73, 20.74], [2.56, 6.33, 20.82], [0.9, 2.84, 20.97], [6.07, 6.04, 21.1], [4.37, 2.53, 21.15], [1.21, 5.12, 21.23], [3.95, 5.59, 21.84], [6.08, 1.31, 21.91], [2.54, 1.5, 22.04], [4.29, 3.01, 23.01], [0.71, 3.11, 23.32], [6.42, 5.6, 23.34], [2.08, 6.02, 24.22], [2.51, 1.92, 23.97], [4.24, 5.12, 24.03], [5.91, 1.68, 24.27], [0.7, 4.67, 24.48], [1.12, 0.88, 24.86], [3.88, 1.01, 24.69], [2.6, 3.6, 24.89], [5.83, 3.94, 25.23], [4.24, 11.43, 7.21], [1.15, 11.81, 7.62], [3.24, 7.53, 7.51], [6.06, 7.99, 7.94], [2.91, 10.78, 8.33], [1.23, 7.15, 8.35], [6.32, 10.3, 8.41], [4.62, 6.85, 8.46], [1.5, 9.41, 8.33], [4.23, 9.83, 9.29], [2.87, 12.36, 9.38], [6.18, 12.39, 9.43], [4.53, 7.28, 10.43], [1.18, 7.47, 10.6], [6.63, 9.83, 10.63], [2.41, 10.31, 11.28], [6.16, 12.91, 11.33], [4.52, 9.38, 11.47], [2.7, 12.62, 11.61], [1.06, 9.1, 11.7], [4.8, 11.71, 11.77], [0.61, 12.15, 12.37], [2.74, 7.9, 12.43], [6.27, 8.02, 12.6], [0.94, 9.58, 13.62], [4.46, 9.69, 13.78], [2.99, 12.11, 13.85], [5.73, 12.56, 14.47], [6.16, 8.5, 14.51], [0.9, 11.66, 14.64], [2.7, 8.18, 14.74], [4.36, 11.35, 14.86], [4.79, 7.29, 14.91], [0.61, 7.73, 15.53], [6.06, 10.16, 15.59], [2.66, 10.27, 15.75], [4.26, 11.83, 16.78], [0.86, 11.95, 16.94], [2.99, 7.69, 17.0], [5.73, 8.14, 17.62], [2.56, 10.75, 17.67], [0.9, 7.24, 17.79], [6.03, 10.44, 17.89], [4.36, 6.93, 18.02], [1.19, 9.54, 18.06], [3.93, 9.99, 18.68], [2.46, 12.41, 18.75], [5.99, 12.52, 18.91], [4.26, 7.41, 19.93], [0.9, 7.55, 20.09], [6.35, 9.98, 20.18], [2.18, 10.39, 20.78], [5.89, 13.02, 20.85], [4.27, 9.46, 20.88], [2.37, 12.74, 21.03], [0.8, 9.2, 21.21], [4.52, 11.85, 21.5], [0.29, 12.24, 21.86], [2.44, 7.95, 21.94], [6.12, 8.14, 22.09], [0.82, 9.7, 23.16], [4.18, 9.69, 23.05], [2.55, 12.31, 23.19], [5.56, 12.7, 24.07], [6.0, 8.61, 24.04], [0.68, 11.78, 24.32], [2.52, 8.29, 24.19], [4.13, 11.47, 23.78], [4.58, 7.41, 24.31], [0.44, 7.97, 25.14], [5.76, 10.3, 24.89], [3.1, 10.81, 25.2], [1.17, 0.96, 48.76], [4.63, 0.96, 48.63], [2.87, 2.63, 46.27], [2.66, 12.64, 46.28], [1.17, 0.96, 46.33], [4.63, 0.97, 43.98], [1.17, 0.96, 43.62], [4.63, 0.96, 40.75], [1.17, 0.97, 40.39], [2.66, 12.64, 38.1], [2.87, 2.63, 38.1], [4.63, 0.97, 38.1], [1.17, 0.97, 35.8], [4.63, 0.96, 35.45], [1.17, 0.96, 32.57], [4.64, 0.97, 32.22], [2.94, 2.62, 29.94], [2.72, 12.62, 29.93], [1.23, 0.99, 29.91], [4.77, 0.9, 27.68], [1.24, 0.94, 27.36], [1.04, 7.64, 48.76], [4.49, 7.64, 48.63], [2.73, 9.31, 46.27], [2.8, 5.97, 46.28], [1.03, 7.64, 46.33], [4.49, 7.64, 43.98], [1.03, 7.64, 43.62], [4.5, 7.64, 40.75], [1.04, 7.64, 40.39], [2.8, 5.97, 38.1], [2.73, 9.31, 38.1], [4.5, 7.64, 38.1], [1.03, 7.64, 35.8], [4.49, 7.64, 35.45], [1.03, 7.64, 32.57], [4.5, 7.64, 32.22], [2.7, 9.33, 29.93], [2.79, 5.98, 29.92], [0.96, 7.66, 29.92], [4.34, 7.59, 27.59], [0.82, 7.69, 27.4], [4.57, 4.3, 48.76], [1.1, 4.3, 48.63], [6.26, 5.97, 46.27], [6.33, 2.63, 46.28], [4.56, 4.3, 46.33], [1.1, 4.3, 43.98], [4.56, 4.3, 43.62], [1.1, 4.3, 40.75], [4.57, 4.3, 40.39], [6.33, 2.63, 38.1], [6.26, 5.97, 38.1], [1.1, 4.3, 38.1], [4.56, 4.3, 35.8], [1.1, 4.3, 35.45], [4.57, 4.3, 32.57], [1.11, 4.3, 32.22], [6.22, 5.98, 29.96], [6.38, 2.61, 29.97], [4.59, 4.29, 29.94], [1.13, 4.38, 27.62], [4.77, 4.12, 27.34], [4.43, 10.98, 48.76], [0.96, 10.98, 48.63], [6.12, 12.64, 46.27], [6.19, 9.31, 46.28], [4.43, 10.98, 46.33], [0.96, 10.98, 43.98], [4.43, 10.98, 43.62], [0.96, 10.97, 40.75], [4.43, 10.98, 40.39], [6.19, 9.31, 38.1], [6.12, 12.64, 38.1], [0.96, 10.98, 38.1], [4.42, 10.98, 35.8], [0.96, 10.98, 35.45], [4.43, 10.97, 32.57], [0.97, 10.98, 32.22], [6.13, 12.62, 29.96], [6.12, 9.33, 29.97], [4.41, 10.96, 30.13], [0.91, 11.02, 27.65], [4.49, 10.83, 27.02]], "largest_force_eV_per_A": 0.015}, "run_times": ["structure search with the learned potential PET-MAD and D3 (228 atoms): 506 s on 16 vCPUs (AMD EPYC).", "r²SCAN+rVV10 potentials and edges of a bulk crystal in our DFT code, 2 runs (7 to 12 atoms): 4 to 9 s each on 16 vCPUs (AMD EPYC, Intel Xeon).", "HSE06 band edges of a bulk crystal in our DFT code, 2 runs (7 to 12 atoms): 7 to 12 s each on 16 vCPUs (AMD EPYC).", "r²SCAN+rVV10 relaxation of a slab in our DFT code, 3 runs (84 to 228 atoms): 36 to 2,119 s each on 16 vCPUs (AMD EPYC, Intel Xeon).", "r²SCAN+rVV10 single point of a slab in our DFT code, 3 runs (84 to 228 atoms): 65 to 724 s each on 16 vCPUs (AMD EPYC, Intel Xeon)."]}